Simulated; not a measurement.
{"reaction": "NbHCp2 + CH3CH2I → NbH(C2H5)Cp2I", "what": "Oxidative addition in the gas: the metal inserts into the C–I bond of CH3CH2I.", "abbreviations": {"Cp": "cyclopentadienyl, C5H5"}, "about": "One reaction of two uncharged molecules in the gas. The first is a precursor for atomic layer or chemical vapour deposition, a fragment of one or the product of its earlier exchanges, and the other a co-reactant, etchant, by-product or radical that it may meet. Such reactions run where doses overlap, and are only analogues of those on a surface. The reaction was listed by rule, so the same pair may react faster in another way, and its molecules may never have been made. Each is taken as a monomer, though some, such as BH3 and many of Al's, dimerise. Formulas show which atoms are joined, and no multiple bonds.", "method": {"program": "PySCF 2.15.1, in Gaussian basis sets with density fitting. Elements beyond Kr have scalar-relativistic core potentials, and lighter ones no relativity.", "search": "The learned potential OrbMol-v2 searched each molecule's shapes, conformers and spins. It sought the path from random guesses with the bonds half made, and by drawing the free molecules together, and followed each saddle down on both sides. Isomers of one complex are taken to interconvert freely.", "structures": "The lowest few forms of each molecule and the lowest path's saddles were relaxed in ωB97X-D3(BJ), in def2-TZVP with def2-SVP on C and H. So were that path's intermediates, and the reactants' complex and the deepest one where the potential binds them by over 34 kJ/mol, in one whole spin. That functional also gave the harmonic vibrations (by finite differences), the dipoles, the Mayer bond orders and the Hirshfeld charges, whose free atoms are spherical, spin-restricted Hartree–Fock ones.", "energies": "Single points on those structures in def2-TZVPD, with no counterpoise correction. ωB97M-V is the main method, and each molecule has the spin that is lowest in it. Open shells are unrestricted, and so is a singlet saddle, pair's complex or molecule with a partly filled d shell, where ωB97X-D3(BJ) finds that lower. Those states were tested for stability only in that functional, from which the others start. The d⁰ molecules of Cr, Ru and Os were tested too, unless a doubt says otherwise, but are taken as open shells only where all four functionals prefer that by 8 kJ/mol or more, since exact exchange favours it. Other singlet molecules are restricted and untested. r²SCAN has no exact exchange, and usually puts barriers too low. Spin–orbit coupling is left out, but for the levels of free O, OH and halogen atoms, which are from separate first-order PBE0 runs in our DFT code.", "thermal_terms": "Ideal gases at 1 bar, of rigid rotors with unscaled harmonic vibrations, each in one conformer. The entropy of modes under about 100 cm⁻¹ is damped by Grimme's formula. All the methods share these terms."}, "known_errors": ["Against measurements on small molecules, ωB97M-V missed three of our five marks. Its reaction enthalpies are off by 7 kJ/mol on average (8%) in 27 cases with no transition metal, which passed, and by 20 (24%) in 14 with one, which missed. Its 16 rates of abstraction are off threefold on average, which passed. Its 12 other rates are off twentyfold, and their changes between like cases by 106%, which missed. The worst are its only two of transition metals: Ti(NMe2)4 with NH3 is ten million times too slow, for no known reason, and Fe(CO)4 with H2, which changes spin, 20,000 times too fast. Its 20 activation energies are off by 7 kJ/mol (42%), which missed. In that order CCSD(T), which lacks that Ti case, is off by 6%, 16%, elevenfold, eightfold and 21%. Four more cases have no calculated rate. Nearly all the rates are of silanes and germanes, and none is of Mo, W, Ru, Rh or Ir, nor of an exchange between centres, a silylation, an addition to an oxo or a transfer of O.", "In 47 random cases with a rate, most of them small, a separate search from other random starts gave one over ten times higher in 1 (2%), by 300,000 times, and over ten times lower in 2.", "DFT refines only the potential's lowest saddle for a stage, unless that fails. "], "molecules": {"NbHCp2": {"spin": "triplet", "other_spins_over_it_kJ_mol": {"singlet, as one determinant that mixes spins (⟨S²⟩ is 1.00 in ωB97M-V), so the pure spin's gap can be twice this": {"ωB97M-V": 26.4, "PW6B95-D3(BJ)": 23.9, "PBE0-D3(BJ)": 23.8, "r²SCAN-D4": 21.6}}, "charges_e": ["Nb +0.39"], "dipole_D": 1.77, "symmetry_number": 2}, "CH3CH2I": {"spin": "singlet", "reacting_bonds": ["C–I 2.13 Å, order 1.03"], "charges_e": ["C -0.08"], "dipole_D": 1.91, "symmetry_number": 1}, "NbH(C2H5)Cp2I": {"spin": "singlet", "reacting_bonds": ["Nb–C 2.29 Å, order 0.95", "Nb–I 2.85 Å, order 0.99"], "charges_e": ["Nb +0.52"], "dipole_D": 6.42, "symmetry_number": 1}}, "the_parted_bond_in_the_product": "C–I 3.14 Å, order 0.00", "reaction_enthalpy_at_298_K_kJ_mol": {"ωB97M-V": -146.4, "PW6B95-D3(BJ)": -167.7, "PBE0-D3(BJ)": -154.9, "r²SCAN-D4": -154.8, "range": "21.3 kJ/mol, 14% of their mean size", "signs": "agree"}, "of_which_zero_point_kJ_mol": 15.2, "reaction_entropy_at_298_K_J_mol_K": -208.8, "ωB97M-V_reaction_free_energy_at_1_bar_kJ_mol": {"100 °C": -68.3, "200 °C": -47.3, "300 °C": -26.3, "400 °C": -5.5}, "doubts": ["A single product has to lose its energy in collisions, so at a reactor's low pressure the rate can be far lower, or the product may fall apart in another way.", "Only side-on paths were sought, and none by attack on the carbon's back or by radicals.", "Some of these results are doubtful; see the notes after them."], "notes_on_the_results": {"doubts": ["The rate is the singlet path's, which the reactants in their lowest spins can reach only by a change of spin. That crossing wasn't calculated, and can make it far slower.", "The triplet path has no rate, and may lie lower, so the real rate may be far higher than the one given."]}, "run_times": ["search over shapes, conformers and spins, with the learned potential OrbMol-v2, 2 runs (8 to 22 atoms): 19 to 306 s each on 4 vCPUs (AMD EPYC).", "ωB97X-D3(BJ) relaxations and vibrations, and single points in four functionals, in PySCF (22 atoms): 5,531 s on 8 vCPUs (AMD EPYC).", "ωB97X-D3(BJ) relaxations and vibrations, and single points in four functionals, in PySCF (8 atoms): 100 s on 4 vCPUs (AMD EPYC).", "search over shapes, conformers and spins, with the learned potential OrbMol-v2 (30 atoms): 175 s on 16 vCPUs (Intel Xeon).", "ωB97X-D3(BJ) relaxations and vibrations, and single points in four functionals, in PySCF (30 atoms): 6,393 s on 16 vCPUs (AMD EPYC).", "search for a reaction's path, with the learned potential OrbMol-v2, 4 runs (30 atoms): 1,678 to 4,523 s each on 16 vCPUs (AMD EPYC, Intel Xeon).", "ωB97X-D3(BJ) saddle search and vibrations, and single points in four functionals, in PySCF (30 atoms): 20,124 s on 16 vCPUs (AMD EPYC).", "ωB97X-D3(BJ) relaxation of a complex, its vibrations, and single points in four functionals, in PySCF (30 atoms): 12,356 s on 16 vCPUs (AMD EPYC)."]}